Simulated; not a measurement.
{"material": "P6₃/mmc Nb₂GaC(0001) on P-6m2 InSe(0001)", "family": "metals on semiconductors and insulators", "design": {"substrate": "InSe P-6m2", "film": "Nb2GaC", "fit": 1}, "method": "One abrupt interface between two stoichiometric slabs in vacuum, at 0 K, with the film strained to the substrate. Indices are on the axes of each space group's standard setting. Each crystal was relaxed beforehand in r²SCAN+rVV10 in VASP. The learned potential PET-MAD ranked its faces and endings, and with D3 chose the arrangement, and but for magnetic metals and some other magnets set the film's thinning and inner displacements and each slab's far face, which DFT holds as they are. r²SCAN+rVV10 in our DFT code (PAW, 480 eV, dipole correction) relaxed up to 6 Å on each side of the interface, and the same atoms of each slab alone, for up to three pairs of endings. The values are those of the pair with the highest work of separation less the cost of its two cuts, which is the potential's less what the bare slabs gain in DFT. Band edges are those of the unstrained bulk crystals in HSE06, plus any spin–orbit shift from r²SCAN in VASP, lined up by the atoms' potentials in each slab's middle, and followed to the interface along any field there.", "check_against_measurements": {"summary": "The barriers were compared with published measurements on 249 pairs, whatever face was measured and with a pair's two barriers related by its measured gap, and were 0.45 eV off for electrons and 0.53 for holes (root mean square), with the largest misses on wide gaps. Their differences between two substrates under one metal beat predicting none, though for electrons only narrowly without the gaps of over 5 eV, but those between two metals on one substrate didn't: they were 0.44 eV off against 0.38, though 70% of those measured at 0.2 eV or more had the right sign. The works were compared with those of 62 pairs, mostly from liquid drops on ceramics or glass and then raised by 28% (the median by which the solid metals' calculated surface energies exceed their liquids' measured surface tensions), and were 0.76 J/m² too high on average, most of all on nitrides, SiC and diamond, and their differences were worse than predicting none (1.04 against 0.54 J/m²). The dipole is unchecked. Where two metals' barriers were calculated to differ by 0.65 eV or more, the measured difference was typically a third of that, so a ranking of metals is the calculation's, and may not hold in real contacts. The 25 electron barriers that were calculated at 0.6 eV or less, with 1.5 eV or more for holes, were 0.5 eV too low on average. About a fifth of the library was added after this comparison: most of its magnets, ordered alloys and semimetals, every crystal of over 24 atoms, and those with Pr, Nd or a noble gas. Eleven electron barriers with those metals, seven of them Cr's, were then 0.77 eV off, or 0.43 without Cr on BN, which was 2.2 eV too low. Three more were stopped unfinished.", "properties": {"electron barrier": {"bar": "missed, with an error in a change of substrate of 0.63 eV, against a bar of 0.40 and 1.31 for predicting no change", "least_change_taken_as_resolved": "0.65 eV"}, "hole barrier": {"bar": "missed, with an error in a change of substrate of 0.80 eV, against a bar of 0.40 and 1.71 for predicting no change", "least_change_taken_as_resolved": "0.8 eV"}}, "failed": {"a barrier's change between two metals on one substrate": "an error of 0.44 eV, against a bar of 0.40 and 0.38 for predicting no change", "work of separation": "an error in a change of 1.04 J/m², against a bar of 0.45 and 0.54 for predicting no change"}}, "known_limit": "Against measurements of liquid metals on crystals with a gap, this method's works of separation did worse than predicting no change. They are those of ideal, clean faces, and can be many times the measured ones, above all on diamond, SiC and nitrides.", "warnings": ["Nothing tests how far the two crystals would react in time, or whether this interface could be grown. Other faces, endings or oxygen contents can give very different values."], "caution": "Some of these results are doubtful; see the notes after them.", "substrate": {"formula": "InSe", "space_group": "P-6m2", "lattice_lengths_A": [4.026, 4.026, 16.891], "face": "(0001)", "cells_in_the_ending": 1, "outer_planes_before_relaxing": "Se, In at 1.3 Å", "on_the_relaxed_bare_face": "each element's outermost atom lies at a depth of 0.0 Å for Se and 1.3 Å for In", "hse06_gap_eV": 1.1, "r2scan_rvv10_gap_without_spin_orbit_coupling_eV": 0.79, "spin_orbit_coupling_included": true, "bare_ionisation_energy_eV": 5.66, "bare_electron_affinity_eV": 4.56}, "film": {"formula": "Nb2GaC", "space_group": "P6_3/mmc", "lattice_lengths_A": [3.126, 3.126, 13.54], "face": "(0001)", "cells_in_the_ending": 1, "outer_planes_before_relaxing": "Nb, C at 1.2 Å, Nb at 2.5 Å", "on_the_relaxed_bare_face": "each element's outermost atom lies at a depth of 0.0 Å for Nb, 1.2 Å for C and 4.7 Å for Ga", "note": "The lattice lengths are the unstrained crystal's, and the bare levels the strained film's.", "bare_work_function_eV": 4.87}, "fit": "7 cells of Nb₂GaC(0001) on 4 of InSe(0001), with [1-540] along [11-20], in 56.1 Å² and 120 atoms; the film is strained by −2.6% and −2.6% in the plane and +2.3% along its normal", "values": {"electron_barrier_eV": 0.54, "hole_barrier_eV": 0.56, "work_of_separation_J_per_m2": 2.1, "shortest_distance_across_A": 2.53, "interface_dipole_eV": -0.22}, "standard_errors": {}, "definitions": {"electron_barrier_eV": "The substrate's conduction edge less the Fermi level.", "hole_barrier_eV": "The Fermi level less the substrate's valence edge.", "work_of_separation_J_per_m2": "The energy to part the interface into two relaxed slabs, with the film still strained.", "shortest_distance_across_A": "The shortest distance between an atom of the substrate and one of the film.", "interface_dipole_eV": "How far joining raises the film's levels against the substrate's, from where a common vacuum level puts them."}, "search": ["the learned potential PET-MAD, with D3's dispersion, relaxed 32 placings of 2 pairs of endings, and has a work of separation of 2.53 J/m² for this one", "InSe ends, before relaxing and in one cell of its face, in Se, In at 1.3 Å", "Nb₂GaC ends, before relaxing and in one cell of its face, in Nb, C at 1.2 Å, Nb at 2.5 Å"], "other_endings": [], "bonding": "shortest distance across 2.53 Å (Nb–Se, the film's atom first); contacts within 1.17 times their covalent radii and 0.7 Å of both atoms' shortest: Nb–Se 21.4 per nm² at 2.53–2.87 Å", "structure": {"cell_A": [[8.052, 0.0, 0.0], [-4.026, 6.973, 0.0], [0.0, 0.0, 60.48]], "symbols": "Se In In Se Se In In Se Se In In Se Se In In Se Se In In Se Se In In Se Se In In Se Se In In Se Se In In Se Se In In Se Se In In Se Se In In Se Se In In Se Se In In Se Se In In Se Se In In Se Ga Nb C Nb Ga Nb C Nb Ga Nb C Nb Ga Nb C Nb Ga Nb C Nb Ga Nb C Nb Ga Nb C Nb Ga Nb C Nb Ga Nb C Nb Ga Nb C Nb Ga Nb C Nb Ga Nb C Nb Ga Nb C Nb Ga Nb C Nb", "substrate_atoms": 64, "positions_from_the_learned_potential_A": [[0.0, 0.01, 7.9], [0.0, 2.33, 9.17], [0.0, 2.32, 11.96], [0.0, 0.0, 13.23], [2.01, 1.16, 16.35], [0.0, 0.0, 17.62], [0.0, 0.0, 20.41], [2.01, 1.16, 21.68], [0.0, 0.0, 24.8], [0.0, 2.32, 26.07], [0.0, 2.32, 28.85], [0.0, 0.0, 30.12], [2.01, 1.16, 33.24], [-4.0, 6.97, 34.54], [6.75, 1.38, 36.82], [0.29, 2.6, 38.97], [-2.01, 3.49, 7.9], [-2.01, 5.82, 9.17], [-2.01, 5.81, 11.96], [-2.01, 3.49, 13.23], [0.0, 4.65, 16.35], [-2.01, 3.49, 17.62], [-2.01, 3.49, 20.41], [0.0, 4.65, 21.68], [-2.01, 3.49, 24.8], [-2.01, 5.81, 26.07], [-2.01, 5.81, 28.85], [-2.01, 3.49, 30.12], [0.0, 4.65, 33.24], [-2.0, 3.48, 34.54], [-2.28, 5.67, 36.76], [2.74, 0.34, 38.97], [4.03, 0.01, 7.9], [4.03, 2.33, 9.17], [4.03, 2.32, 11.96], [4.03, -0.0, 13.23], [6.04, 1.16, 16.35], [4.03, -0.0, 17.62], [4.03, -0.0, 20.41], [6.04, 1.16, 21.68], [4.03, -0.0, 24.8], [4.03, 2.32, 26.07], [4.03, 2.32, 28.85], [4.03, -0.0, 30.12], [6.04, 1.16, 33.24], [0.02, 6.96, 34.59], [3.78, 2.19, 36.8], [4.46, 4.23, 38.94], [2.02, 3.49, 7.9], [2.02, 5.82, 9.17], [2.01, 5.81, 11.96], [2.01, 3.49, 13.23], [4.03, 4.65, 16.35], [2.01, 3.49, 17.62], [2.01, 3.49, 20.41], [4.03, 4.65, 21.68], [2.01, 3.49, 24.8], [2.01, 5.81, 26.07], [2.01, 5.81, 28.85], [2.01, 3.49, 30.12], [4.03, 4.65, 33.24], [2.04, 3.47, 34.55], [0.65, 4.78, 36.87], [2.02, 6.53, 38.96], [3.26, 3.27, 52.58], [2.68, 4.93, 50.41], [4.4, 4.6, 49.16], [3.25, 3.27, 47.88], [2.68, 4.93, 45.69], [3.23, 3.26, 43.48], [4.4, 4.58, 42.23], [2.72, 4.94, 40.92], [0.96, 5.26, 52.58], [0.38, 6.93, 50.41], [2.1, 6.59, 49.16], [0.95, 5.27, 47.88], [0.38, 6.93, 45.69], [0.95, 5.28, 43.48], [2.12, 6.57, 42.22], [0.38, 6.93, 40.95], [0.38, 2.27, 52.58], [-0.2, 3.94, 50.41], [1.52, 3.61, 49.16], [0.37, 2.28, 47.88], [-0.2, 3.94, 45.69], [0.39, 2.27, 43.5], [1.52, 3.63, 42.2], [-0.2, 3.94, 41.05], [2.68, 0.28, 52.58], [2.1, 1.94, 50.41], [3.82, 1.61, 49.16], [2.68, 0.28, 47.88], [2.1, 1.95, 45.69], [2.66, 0.3, 43.49], [3.81, 1.6, 42.23], [2.06, 1.93, 40.93], [-1.92, 4.27, 52.58], [-2.5, 5.93, 50.41], [-0.78, 5.6, 49.16], [-1.93, 4.27, 47.88], [-2.5, 5.93, 45.69], [-1.93, 4.28, 43.51], [-0.8, 5.63, 42.24], [-2.49, 5.9, 40.93], [5.56, 1.28, 52.58], [4.98, 2.94, 50.41], [-1.35, 2.61, 49.16], [5.55, 1.28, 47.88], [4.98, 2.94, 45.69], [5.56, 1.26, 43.49], [-1.33, 2.61, 42.24], [4.98, 2.94, 41.06], [3.83, 6.26, 52.58], [7.28, 0.95, 50.41], [0.95, 0.62, 49.16], [3.83, 6.26, 47.88], [7.28, 0.95, 45.69], [3.84, 6.26, 43.46], [0.95, 0.62, 42.16], [7.24, 0.96, 40.93]], "relaxed_positions_A": [[0.0, 0.01, 7.9], [0.0, 2.33, 9.17], [0.0, 2.32, 11.96], [0.0, 0.0, 13.23], [2.01, 1.16, 16.35], [0.0, 0.0, 17.62], [0.0, 0.0, 20.41], [2.01, 1.16, 21.68], [0.0, 0.0, 24.8], [0.0, 2.32, 26.07], [0.0, 2.32, 28.85], [0.0, 0.0, 30.12], [2.01, 1.16, 33.24], [-4.0, 6.97, 34.55], [6.74, 1.43, 36.82], [0.34, 2.64, 38.94], [-2.01, 3.49, 7.9], [-2.01, 5.82, 9.17], [-2.01, 5.81, 11.96], [-2.01, 3.49, 13.23], [0.0, 4.65, 16.35], [-2.01, 3.49, 17.62], [-2.01, 3.49, 20.41], [0.0, 4.65, 21.68], [-2.01, 3.49, 24.8], [-2.01, 5.81, 26.07], [-2.01, 5.81, 28.85], [-2.01, 3.49, 30.12], [0.0, 4.65, 33.24], [-2.0, 3.49, 34.54], [-2.32, 5.63, 36.73], [2.72, 0.28, 38.95], [4.03, 0.01, 7.9], [4.03, 2.33, 9.17], [4.03, 2.32, 11.96], [4.03, 0.0, 13.23], [6.04, 1.16, 16.35], [4.03, 0.0, 17.62], [4.03, 0.0, 20.41], [6.04, 1.16, 21.68], [4.03, 0.0, 24.8], [4.03, 2.32, 26.07], [4.03, 2.32, 28.85], [4.03, 0.0, 30.12], [6.04, 1.16, 33.24], [-0.0, 6.97, 34.59], [3.78, 2.18, 36.77], [4.47, 4.19, 38.88], [2.02, 3.49, 7.9], [2.02, 5.82, 9.17], [2.01, 5.81, 11.96], [2.01, 3.49, 13.23], [4.03, 4.65, 16.35], [2.01, 3.49, 17.62], [2.01, 3.49, 20.41], [4.03, 4.65, 21.68], [2.01, 3.49, 24.8], [2.01, 5.81, 26.07], [2.01, 5.81, 28.85], [2.01, 3.49, 30.12], [4.03, 4.65, 33.24], [2.04, 3.47, 34.58], [0.61, 4.85, 36.87], [2.06, 6.57, 38.92], [3.27, 3.27, 52.57], [2.68, 4.94, 50.4], [4.41, 4.6, 49.14], [3.26, 3.28, 47.87], [2.68, 4.94, 45.67], [3.24, 3.27, 43.47], [4.4, 4.59, 42.21], [2.72, 4.94, 40.87], [0.97, 5.26, 52.57], [0.38, 6.93, 50.4], [2.11, 6.6, 49.14], [0.96, 5.27, 47.87], [0.38, 6.93, 45.67], [0.95, 5.29, 43.46], [2.12, 6.58, 42.19], [0.39, 6.94, 40.91], [0.39, 2.28, 52.57], [-0.19, 3.94, 50.4], [1.53, 3.61, 49.14], [0.38, 2.28, 47.87], [-0.19, 3.94, 45.67], [0.39, 2.28, 43.46], [1.53, 3.62, 42.19], [-0.19, 3.93, 41.06], [2.69, 0.28, 52.57], [2.11, 1.95, 50.4], [3.83, 1.61, 49.14], [2.68, 0.29, 47.87], [2.11, 1.95, 45.67], [2.66, 0.3, 43.46], [3.83, 1.61, 42.21], [2.1, 1.92, 40.93], [-1.91, 4.27, 52.57], [-2.49, 5.93, 50.4], [-0.77, 5.6, 49.14], [-1.92, 4.27, 47.87], [-2.49, 5.93, 45.67], [-1.93, 4.28, 43.48], [-0.78, 5.62, 42.21], [-2.48, 5.89, 40.92], [5.57, 1.28, 52.57], [4.98, 2.94, 50.4], [-1.34, 2.61, 49.14], [5.56, 1.28, 47.87], [4.98, 2.94, 45.67], [5.55, 1.26, 43.46], [-1.33, 2.61, 42.24], [4.99, 2.94, 41.04], [3.84, 6.26, 52.57], [7.28, 0.95, 50.4], [0.96, 0.62, 49.14], [3.83, 6.26, 47.87], [7.28, 0.95, 45.67], [3.83, 6.26, 43.42], [0.96, 0.61, 42.15], [7.25, 0.95, 40.92]], "largest_force_eV_per_A": 0.068}, "notes_on_the_results": {"warnings": ["The joined cell has rearranged, moving an atom of Se in InSe by 3.4 Å, and another search could end elsewhere."]}, "run_times": ["structure search with the learned potential PET-MAD and D3 (120 atoms): 182 s on 16 vCPUs (AMD EPYC).", "r²SCAN+rVV10 potentials and edges of a bulk crystal in our DFT code (8 atoms): 7 s on 16 vCPUs (AMD EPYC).", "HSE06 band edges of a bulk crystal in our DFT code (8 atoms): 10 s on 16 vCPUs (AMD EPYC).", "r²SCAN+rVV10 relaxation of a slab in our DFT code, 3 runs (56 to 120 atoms): 28 to 377 s each on 16 vCPUs (AMD EPYC, Intel Xeon).", "r²SCAN+rVV10 single point of a slab in our DFT code (120 atoms): 494 s on 60 vCPUs (AMD EPYC).", "r²SCAN+rVV10 single point of a slab in our DFT code, 2 runs (56 to 64 atoms): 97 to 131 s each on 16 vCPUs (AMD EPYC, Intel Xeon)."]}